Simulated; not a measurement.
{"material": "P6₃/mmc AgAlO₂(10-10) on R-3m AgScO₂(0001)", "family": "junctions of semiconductors and insulators", "design": {"substrate": "AgScO2", "film": "AgAlO2", "fit": 1}, "method": "One abrupt interface between two stoichiometric slabs in vacuum, at 0 K, with the film strained to the substrate. Indices are on the axes of each space group's standard setting. Each crystal was relaxed beforehand in r²SCAN+rVV10 in VASP. The learned potential PET-MAD ranked its faces and endings, and with D3 chose the arrangement, and but for magnetic metals and some other magnets set the film's thinning and inner displacements and each slab's far face, which DFT holds as they are. r²SCAN+rVV10 in our DFT code (PAW, 480 eV, dipole correction) relaxed up to 6 Å on each side of the interface, and the same atoms of each slab alone, for up to three pairs of endings. The values are those of the pair with the highest work of separation less the cost of its two cuts, which is the potential's less what the bare slabs gain in DFT. Band edges are those of the unstrained bulk crystals in HSE06, plus any spin–orbit shift from r²SCAN in VASP, lined up by the atoms' potentials in each slab's middle, and followed to the interface along any field there.", "check_against_measurements": {"summary": "The valence offsets were compared with published measurements on 103 pairs, whatever face was measured, and the conduction offsets on 40, many of them derived from measured gaps. They were 0.91 and 0.93 eV off (root mean square). Half of the valence offsets were within 0.38 eV, but 19 missed by over 1 eV, and the worst by 3.9 eV. Sorted afterwards, those with a face that is said to be made neutral by a partly filled plane, or with a warning of a field, did no better than predicting no change, and those with a gap of over 6 eV were about 1.2 eV off. The work and the dipole are unchecked. About a fifth of the library was added after this comparison: most of its magnets, ordered alloys and semimetals, every crystal of over 24 atoms, and those with Pr, Nd or a noble gas.", "properties": {"valence offset": {"bar": "missed, with a mean error in a change of 0.92 eV, against a bar of 0.35 and 1.76 for predicting no change", "least_change_taken_as_resolved": "0.95 eV"}, "conduction offset": {"bar": "missed, with a mean error in a change of 0.70 eV, against a bar of 0.35 and 1.42 for predicting no change", "least_change_taken_as_resolved": "0.95 eV"}}}, "known_limit": "Our DFT code often warns that a k-mesh, which is shifted off Γ, lacks the crystal's symmetry. For 107 bulk crystals with that warning, the HSE06 gaps were within 0.1 eV of VASP's. Its effect on the slabs is untested.", "warnings": ["Nothing tests how far the two crystals would react in time, or whether this interface could be grown. Other faces, endings or oxygen contents can give very different values."], "caution": "Some of these results are doubtful; see the notes after them.", "substrate": {"formula": "AgScO2", "space_group": "R-3m", "lattice_lengths_A": [3.199, 3.199, 18.572], "face": "(0001)", "cells_in_the_ending": 2, "outer_planes_before_relaxing": "Ag, O₂ at 2.1 Å", "on_the_relaxed_bare_face": "each element's outermost atom lies at a depth of 0.0 Å for Ag, 1.4 Å for O and 2.4 Å for Sc", "hse06_gap_eV": 3.52, "r2scan_rvv10_gap_without_spin_orbit_coupling_eV": 2.52, "spin_orbit_coupling_included": true, "bare_ionisation_energy_eV": 4.56, "bare_electron_affinity_eV": 1.04}, "film": {"formula": "AgAlO2", "space_group": "P6_3/mmc", "lattice_lengths_A": [2.869, 2.869, 12.224], "face": "(10-10)", "cells_in_the_ending": 1, "outer_planes_before_relaxing": "AgO₂, Al₂ at 0.8 Å, AgO₂ at 1.7 Å, AgO₂ at 2.5 Å", "on_the_relaxed_bare_face": "each element's outermost atom lies at a depth of 0.0 Å for Ag, 0.1 Å for O and 1.0 Å for Al", "note": "The lattice lengths are the unstrained crystal's, and the bare levels the strained film's.", "hse06_gap_eV": 2.88, "r2scan_rvv10_gap_without_spin_orbit_coupling_eV": 1.92, "spin_orbit_coupling_included": true, "bare_ionisation_energy_eV": 6.44, "bare_electron_affinity_eV": 3.56}, "fit": "2 cells of AgAlO₂(10-10) on 8 of AgScO₂(0001), with [1-210] along [1-100], in 70.9 Å² and 224 atoms; the film is strained by +4.7% and −3.4% in the plane and +0.5% along its normal", "values": {"valence_offset_eV": -1.12, "conduction_offset_eV": -1.77, "work_of_separation_J_per_m2": 1.12, "shortest_distance_across_A": 2.08, "interface_dipole_eV": 0.76, "alignment": "staggered (type II), with the lower conduction edge in AgAlO₂ and the higher valence edge in AgScO₂"}, "standard_errors": {}, "definitions": {"valence_offset_eV": "The film's valence edge less the substrate's.", "conduction_offset_eV": "The film's conduction edge less the substrate's.", "work_of_separation_J_per_m2": "The energy to part the interface into two relaxed slabs, with the film still strained.", "shortest_distance_across_A": "The shortest distance between an atom of the substrate and one of the film.", "interface_dipole_eV": "How far joining raises the film's levels against the substrate's, from where a common vacuum level puts them."}, "search": ["the learned potential PET-MAD, with D3's dispersion, relaxed 32 placings, and has a work of separation of 1.15 J/m² for this one", "AgScO₂(0001) is made neutral by a partly filled outer plane, and ends, before relaxing and in 2 cells of its face, in Ag, O₂ at 2.1 Å", "AgAlO₂ ends, before relaxing and in one cell of its face, in AgO₂, Al₂ at 0.8 Å, AgO₂ at 1.7 Å, AgO₂ at 2.5 Å"], "other_endings": [], "bonding": "shortest distance across 2.08 Å (O–Ag, the film's atom first); contacts within 1.17 times their covalent radii and 0.7 Å of both atoms' shortest: O–Ag 4.2 per nm² at 2.08–2.17 Å, Ag–O 1.4 per nm² at 2.20 Å, Ag–Ag 2.8 per nm² at 2.72–3.08 Å", "structure": {"cell_A": [[-4.799, -2.771, 0.0], [6.399, -11.083, 0.0], [0.0, 0.0, 51.84]], "symbols": "Ag O O Sc Sc O O Ag Ag O O Sc Sc O O Ag Ag O O Sc Sc O O Ag Ag O O Sc Sc O O Ag Ag O O Sc Sc O O Ag Ag O O Sc Sc O O Ag Ag O O Sc Sc O O Ag Ag O O Sc Sc O O Ag Ag O O Sc Sc O O Ag Ag O O Sc Sc O O Ag Ag O O Sc Sc O O Ag Ag O O Sc Sc O O Ag Ag O O Al Al Ag O O Ag O O Al Al Ag O O Ag O O Al Al Ag O O Ag O O Al Al Ag O O Ag O O Al Al Ag O O Ag O O Al Al Ag O O Ag O O Al Al Ag O O Ag O O Al Al Ag O O Ag O O Al Al Ag O O Ag O O Al Al Ag O O Ag O O Al Al Ag O O Ag O O Al Al Ag O O Ag O O Al Al Ag O O Ag O O Al Al Ag O O Ag O O Al Al Ag O O Ag O O Al Al Ag O O", "substrate_atoms": 96, "positions_from_the_learned_potential_A": [[0.1, -9.17, 6.69], [1.59, -8.31, 8.17], [-1.59, -8.3, 8.09], [3.18, -7.39, 9.1], [0.02, -7.37, 9.22], [-0.03, -9.25, 10.19], [1.62, -6.45, 10.18], [1.6, -6.47, 12.24], [0.0, -9.24, 12.24], [1.6, -6.47, 14.31], [-0.0, -9.24, 14.31], [3.2, -5.54, 15.34], [1.6, -8.31, 15.34], [0.0, -7.39, 16.36], [3.2, -7.39, 16.36], [3.2, -7.39, 18.43], [0.0, -7.39, 18.43], [3.24, -7.37, 20.49], [-0.01, -7.43, 20.5], [0.02, -9.22, 21.62], [1.59, -6.48, 21.48], [1.63, -8.3, 22.53], [3.16, -5.56, 22.61], [3.0, -7.5, 24.2], [-1.5, -6.4, 6.69], [-0.01, -5.54, 8.17], [-3.19, -5.53, 8.09], [1.58, -4.62, 9.1], [-1.58, -4.6, 9.22], [-1.63, -6.48, 10.19], [0.02, -3.68, 10.18], [0.0, -3.69, 12.24], [-1.6, -6.47, 12.24], [-0.0, -3.69, 14.31], [-1.6, -6.47, 14.31], [1.6, -2.77, 15.34], [0.0, -5.54, 15.34], [-1.6, -4.62, 16.36], [1.6, -4.62, 16.36], [1.6, -4.62, 18.43], [-1.6, -4.62, 18.43], [1.64, -4.61, 20.47], [-1.59, -4.6, 20.47], [-1.57, -6.43, 21.52], [0.05, -3.7, 21.48], [0.03, -5.52, 22.48], [-3.18, -5.54, 22.5], [1.87, -4.72, 24.14], [-3.1, -3.63, 6.69], [-1.61, -2.77, 8.17], [1.61, -13.84, 8.09], [-0.02, -1.85, 9.1], [3.22, -12.91, 9.22], [-3.23, -3.71, 10.19], [4.82, -11.99, 10.18], [-1.6, -0.92, 12.24], [-3.2, -3.69, 12.24], [-1.6, -0.92, 14.31], [-3.2, -3.69, 14.31], [0.0, -0.0, 15.34], [-1.6, -2.77, 15.34], [-3.2, -1.85, 16.36], [0.0, -1.85, 16.36], [0.0, -1.85, 18.43], [-3.2, -1.85, 18.43], [-0.01, -1.85, 20.47], [-3.18, -1.85, 20.48], [-3.23, -3.72, 21.5], [4.82, -11.96, 21.5], [-1.61, -2.78, 22.57], [1.6, -13.84, 22.51], [-1.47, -4.23, 24.18], [1.7, -11.94, 6.69], [3.19, -11.08, 8.17], [0.01, -11.07, 8.09], [4.78, -10.16, 9.1], [1.62, -10.14, 9.22], [1.57, -12.02, 10.19], [3.22, -9.22, 10.18], [3.2, -9.24, 12.24], [1.6, -12.01, 12.24], [3.2, -9.24, 14.31], [1.6, -12.01, 14.31], [4.8, -8.31, 15.34], [3.2, -11.08, 15.34], [1.6, -10.16, 16.36], [4.8, -10.16, 16.36], [4.8, -10.16, 18.43], [1.6, -10.16, 18.43], [4.82, -10.13, 20.47], [1.56, -10.15, 20.5], [1.65, -11.99, 21.51], [3.18, -9.24, 21.47], [3.23, -11.07, 22.48], [4.77, -8.33, 22.6], [4.85, -9.83, 24.15], [-0.47, -9.49, 45.15], [0.6, -11.35, 44.99], [-1.54, -7.64, 44.99], [4.6, -9.97, 44.17], [1.65, -4.86, 44.17], [-1.27, -2.56, 43.51], [4.0, -11.71, 43.52], [-0.15, -4.51, 43.53], [3.13, -7.41, 42.58], [4.22, -9.32, 42.48], [2.03, -5.52, 42.48], [1.14, -12.28, 41.72], [-2.08, -6.71, 41.72], [-0.07, -1.87, 40.95], [5.24, -11.07, 40.92], [1.02, -3.76, 40.92], [-0.47, -9.49, 40.07], [0.64, -11.42, 40.06], [-1.58, -7.57, 40.06], [4.73, -10.19, 39.23], [1.53, -4.64, 39.23], [-1.27, -2.57, 38.41], [4.02, -11.74, 38.4], [-0.17, -4.47, 38.4], [3.13, -7.42, 37.56], [4.23, -9.32, 37.57], [2.03, -5.51, 37.57], [1.13, -12.26, 36.74], [-2.07, -6.72, 36.74], [-0.07, -1.87, 35.91], [5.22, -11.05, 35.91], [1.03, -3.78, 35.91], [-0.47, -9.49, 35.06], [0.63, -11.4, 35.07], [-1.57, -7.58, 35.07], [4.73, -10.19, 34.24], [1.53, -4.64, 34.24], [-1.27, -2.57, 33.42], [4.02, -11.74, 33.41], [-0.17, -4.47, 33.41], [3.13, -7.42, 32.57], [4.23, -9.32, 32.57], [2.03, -5.51, 32.57], [1.13, -12.26, 31.74], [-2.07, -6.72, 31.74], [-0.07, -1.87, 30.89], [5.22, -11.05, 30.91], [1.03, -3.78, 30.91], [-0.48, -9.49, 30.03], [0.61, -11.4, 30.06], [-1.58, -7.59, 30.06], [4.73, -10.19, 29.29], [1.52, -4.63, 29.28], [-1.28, -2.56, 28.32], [4.02, -11.74, 28.43], [-0.17, -4.46, 28.44], [3.12, -7.41, 27.32], [4.22, -9.3, 27.45], [2.03, -5.52, 27.44], [1.18, -12.34, 26.82], [-2.12, -6.62, 26.82], [-0.12, -1.88, 25.61], [5.21, -11.01, 25.95], [1.04, -3.8, 25.96], [1.93, -8.11, 45.15], [3.0, -9.96, 44.99], [0.86, -6.26, 44.99], [2.2, -11.36, 44.17], [-0.75, -6.25, 44.17], [-3.67, -3.95, 43.51], [1.61, -13.09, 43.52], [-2.55, -5.9, 43.53], [0.73, -8.8, 42.58], [1.82, -10.7, 42.48], [-0.37, -6.9, 42.48], [3.54, -10.9, 41.72], [0.32, -5.32, 41.72], [-2.47, -3.26, 40.95], [2.84, -12.46, 40.92], [-1.38, -5.15, 40.92], [1.93, -8.11, 40.07], [3.04, -10.03, 40.06], [0.82, -6.18, 40.06], [2.33, -11.57, 39.23], [-0.87, -6.03, 39.23], [-3.67, -3.95, 38.41], [1.63, -13.13, 38.4], [-2.57, -5.86, 38.4], [0.73, -8.8, 37.56], [1.83, -10.71, 37.57], [-0.37, -6.89, 37.57], [3.53, -10.88, 36.74], [0.33, -5.34, 36.74], [-2.47, -3.26, 35.91], [2.82, -12.43, 35.91], [-1.37, -5.16, 35.91], [1.93, -8.11, 35.06], [3.03, -10.01, 35.07], [0.83, -6.2, 35.07], [2.33, -11.57, 34.24], [-0.87, -6.03, 34.24], [-3.67, -3.95, 33.42], [1.63, -13.13, 33.41], [-2.57, -5.86, 33.41], [0.73, -8.8, 32.57], [1.83, -10.71, 32.57], [-0.37, -6.89, 32.57], [3.53, -10.88, 31.74], [0.33, -5.34, 31.74], [-2.47, -3.25, 30.88], [2.82, -12.42, 30.9], [-1.36, -5.18, 30.9], [1.94, -8.1, 30.03], [3.04, -10.0, 30.07], [0.84, -6.19, 30.06], [2.31, -11.54, 29.27], [-0.86, -6.05, 29.27], [-3.68, -3.95, 28.32], [1.63, -13.12, 28.44], [-2.57, -5.85, 28.44], [0.72, -8.79, 27.54], [1.81, -10.67, 27.61], [-0.36, -6.92, 27.59], [3.57, -10.95, 26.82], [0.27, -5.24, 26.82], [-2.92, -1.93, 24.16], [2.65, -12.12, 25.86], [-1.2, -5.45, 25.86]], "relaxed_positions_A": [[0.1, -9.17, 6.69], [1.59, -8.31, 8.17], [-1.59, -8.3, 8.09], [3.18, -7.39, 9.1], [0.02, -7.37, 9.22], [-0.03, -9.25, 10.19], [1.62, -6.45, 10.18], [1.6, -6.47, 12.24], [0.0, -9.24, 12.24], [1.6, -6.47, 14.31], [0.0, -9.24, 14.31], [3.2, -5.54, 15.34], [1.6, -8.31, 15.34], [0.0, -7.39, 16.36], [3.2, -7.39, 16.36], [3.2, -7.39, 18.43], [0.0, -7.39, 18.43], [3.23, -7.37, 20.51], [-0.02, -7.43, 20.52], [0.02, -9.22, 21.63], [1.58, -6.48, 21.47], [1.64, -8.29, 22.57], [3.16, -5.56, 22.63], [2.96, -7.52, 24.25], [-1.5, -6.4, 6.69], [-0.01, -5.54, 8.17], [-3.19, -5.53, 8.09], [1.58, -4.62, 9.1], [-1.58, -4.6, 9.22], [-1.63, -6.48, 10.19], [0.02, -3.68, 10.18], [0.0, -3.69, 12.24], [-1.6, -6.47, 12.24], [0.0, -3.69, 14.31], [-1.6, -6.47, 14.31], [1.6, -2.77, 15.34], [0.0, -5.54, 15.34], [-1.6, -4.62, 16.36], [1.6, -4.62, 16.36], [1.6, -4.62, 18.43], [-1.6, -4.62, 18.43], [1.63, -4.61, 20.49], [-1.6, -4.6, 20.5], [-1.57, -6.42, 21.54], [0.05, -3.7, 21.5], [0.03, -5.51, 22.52], [-3.18, -5.55, 22.56], [1.9, -4.76, 24.15], [-3.1, -3.63, 6.69], [-1.61, -2.77, 8.17], [1.61, -13.84, 8.09], [-0.02, -1.85, 9.1], [3.22, -12.91, 9.22], [-3.23, -3.71, 10.19], [4.82, -11.99, 10.18], [-1.6, -0.92, 12.24], [-3.2, -3.69, 12.24], [-1.6, -0.92, 14.31], [-3.2, -3.69, 14.31], [0.0, 0.0, 15.34], [-1.6, -2.77, 15.34], [-3.2, -1.85, 16.36], [0.0, -1.85, 16.36], [0.0, -1.85, 18.43], [-3.2, -1.85, 18.43], [-0.01, -1.85, 20.5], [-3.18, -1.85, 20.5], [-3.24, -3.71, 21.52], [4.81, -11.96, 21.51], [-1.62, -2.78, 22.59], [1.6, -13.83, 22.56], [-1.5, -4.26, 24.18], [1.7, -11.94, 6.69], [3.19, -11.08, 8.17], [0.01, -11.07, 8.09], [4.78, -10.16, 9.1], [1.62, -10.14, 9.22], [1.57, -12.02, 10.19], [3.22, -9.22, 10.18], [3.2, -9.24, 12.24], [1.6, -12.01, 12.24], [3.2, -9.24, 14.31], [1.6, -12.01, 14.31], [4.8, -8.31, 15.34], [3.2, -11.08, 15.34], [1.6, -10.16, 16.36], [4.8, -10.16, 16.36], [4.8, -10.16, 18.43], [1.6, -10.16, 18.43], [4.82, -10.13, 20.49], [1.55, -10.15, 20.52], [1.65, -12.0, 21.53], [3.17, -9.24, 21.47], [3.23, -11.07, 22.52], [4.76, -8.33, 22.62], [4.82, -9.81, 24.15], [-0.47, -9.49, 45.11], [0.6, -11.34, 44.95], [-1.54, -7.64, 44.95], [4.6, -9.97, 44.14], [1.65, -4.85, 44.14], [-1.27, -2.56, 43.48], [4.01, -11.7, 43.49], [-0.15, -4.51, 43.49], [3.13, -7.41, 42.55], [4.23, -9.31, 42.44], [2.03, -5.51, 42.44], [1.14, -12.28, 41.68], [-2.08, -6.7, 41.68], [-0.07, -1.87, 40.92], [5.24, -11.07, 40.89], [1.02, -3.75, 40.89], [-0.47, -9.49, 40.04], [0.64, -11.41, 40.02], [-1.58, -7.56, 40.02], [4.73, -10.18, 39.2], [1.53, -4.64, 39.2], [-1.27, -2.56, 38.38], [4.03, -11.74, 38.37], [-0.17, -4.46, 38.37], [3.13, -7.41, 37.53], [4.23, -9.32, 37.53], [2.03, -5.5, 37.53], [1.13, -12.26, 36.7], [-2.07, -6.72, 36.7], [-0.07, -1.87, 35.88], [5.23, -11.04, 35.87], [1.03, -3.77, 35.87], [-0.47, -9.49, 35.03], [0.63, -11.39, 35.04], [-1.57, -7.58, 35.04], [4.73, -10.18, 34.21], [1.53, -4.64, 34.21], [-1.27, -2.56, 33.38], [4.03, -11.74, 33.37], [-0.17, -4.46, 33.38], [3.13, -7.41, 32.53], [4.23, -9.32, 32.54], [2.03, -5.5, 32.54], [1.13, -12.26, 31.71], [-2.07, -6.72, 31.71], [-0.07, -1.87, 30.83], [5.23, -11.04, 30.88], [1.03, -3.77, 30.88], [-0.48, -9.49, 29.99], [0.62, -11.39, 30.05], [-1.58, -7.59, 30.05], [4.73, -10.18, 29.25], [1.53, -4.64, 29.24], [-1.27, -2.56, 28.24], [4.02, -11.73, 28.41], [-0.17, -4.47, 28.41], [3.13, -7.41, 27.32], [4.22, -9.3, 27.48], [2.04, -5.52, 27.48], [1.18, -12.33, 26.8], [-2.11, -6.64, 26.8], [-0.16, -1.92, 25.45], [5.19, -10.98, 25.93], [1.07, -3.84, 25.93], [1.93, -8.1, 45.11], [3.0, -9.96, 44.95], [0.86, -6.25, 44.95], [2.2, -11.35, 44.14], [-0.74, -6.24, 44.14], [-3.67, -3.94, 43.48], [1.61, -13.09, 43.49], [-2.55, -5.89, 43.49], [0.73, -8.79, 42.55], [1.83, -10.7, 42.44], [-0.37, -6.9, 42.44], [3.54, -10.89, 41.68], [0.32, -5.31, 41.68], [-2.47, -3.25, 40.92], [2.84, -12.45, 40.89], [-1.38, -5.14, 40.89], [1.93, -8.1, 40.04], [3.04, -10.03, 40.02], [0.82, -6.18, 40.02], [2.33, -11.56, 39.2], [-0.87, -6.02, 39.2], [-3.67, -3.95, 38.38], [1.63, -13.12, 38.37], [-2.57, -5.85, 38.37], [0.73, -8.8, 37.53], [1.83, -10.7, 37.53], [-0.37, -6.89, 37.53], [3.53, -10.87, 36.7], [0.33, -5.33, 36.7], [-2.47, -3.25, 35.88], [2.83, -12.43, 35.87], [-1.37, -5.16, 35.87], [1.93, -8.1, 35.03], [3.03, -10.01, 35.04], [0.83, -6.19, 35.04], [2.33, -11.56, 34.21], [-0.87, -6.02, 34.21], [-3.67, -3.95, 33.38], [1.63, -13.12, 33.37], [-2.57, -5.85, 33.38], [0.73, -8.8, 32.53], [1.83, -10.7, 32.54], [-0.37, -6.89, 32.54], [3.53, -10.87, 31.71], [0.33, -5.33, 31.71], [-2.47, -3.25, 30.83], [2.82, -12.42, 30.88], [-1.36, -5.16, 30.88], [1.93, -8.1, 29.99], [3.03, -10.0, 30.05], [0.84, -6.19, 30.05], [2.31, -11.54, 29.24], [-0.85, -6.05, 29.24], [-3.68, -3.95, 28.24], [1.63, -13.12, 28.41], [-2.57, -5.85, 28.41], [0.73, -8.79, 27.48], [1.8, -10.66, 27.59], [-0.35, -6.93, 27.59], [3.57, -10.95, 26.8], [0.29, -5.26, 26.8], [-2.89, -1.93, 24.18], [2.65, -12.12, 25.86], [-1.19, -5.46, 25.86]], "largest_force_eV_per_A": 0.034}, "notes_on_the_results": {"warnings": ["Alone, the slab of AgScO₂ has states deep in its gap, as a face that isn't fully reconstructed does. Its bare levels, the dipole and the work may therefore be far from a real surface's, and so may the line-up where the crystals hardly bond.", "In the slab of AgAlO₂, the elements' potentials have shifted from the bulk's by amounts that differ by 0.41 eV, and their mean places its edges.", "The joined cell has rearranged, moving an atom of Ag in AgScO₂ by 2.1 Å and an atom of Ag in AgAlO₂ by 2.2 Å, and another search could end elsewhere.", "The crystals have begun to react or mix, and the values include that. These atoms have lost at least half of their shortest bonds to their own crystal, and are bonded to the other: 1 Ag of AgAlO₂ (from O to O).", "Alone, the slab of AgScO₂ has rearranged, moving an atom of Ag by 1.8 Å, much as in the joined cell. Its bare levels are that slab's, and the work is measured against it."]}, "run_times": ["structure search with the learned potential PET-MAD and D3 (224 atoms): 848 s on 16 vCPUs (AMD EPYC).", "r²SCAN+rVV10 potentials and edges of a bulk crystal in our DFT code, 2 runs (4 to 8 atoms): 3 to 5 s each on 16 vCPUs (AMD EPYC).", "HSE06 band edges of a bulk crystal in our DFT code, 2 runs (4 to 8 atoms): 8 to 9 s each on 16 vCPUs (AMD EPYC).", "r²SCAN+rVV10 relaxation of a slab in our DFT code, 3 runs (96 to 224 atoms): 109 to 1,369 s each on 16 vCPUs (Intel Xeon).", "r²SCAN+rVV10 single point of a slab in our DFT code, 3 runs (96 to 224 atoms): 63 to 472 s each on 16 vCPUs (Intel Xeon)."]}